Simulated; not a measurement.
{"formula": "BaCu4Sn2", "space_group": "I4/mcm", "property": "Bader charges", "method": {"name": "r²SCAN, with Bader's analysis of the density", "program": "our DFT code", "known_error": "In our tests on over 100 crystals, our DFT code's and VASP's mean charges of an element differed by 0.01 e in the median, and by about 0.3 e at most, in perchlorates, where our DFT code's match a calculation with all the electrons."}, "notes": ["A Bader charge is not an oxidation state: in a salt it's usually smaller, and in an alloy it also counts how the atoms share the space.", "Our own script averages the atoms' charges, and gives any maximum of the density on a bond between two like atoms of a non-metal or metalloid to those atoms.", "Electrons between the atoms, as in an electride, count as an atom's unless the density has a maximum there.", "The values leave out spin–orbit coupling."], "structure": {"cell": {"a": 8.375, "c": 7.728}, "sites": [["Ba", "4a", 0, 0, 0.25], ["Cu", "16l", 0.13, 0.63, 0.1584], ["Sn", "8h", 0.3371, 0.8371, 0]], "relaxed_in": "r²SCAN", "starting_structure": "a guess, made by putting other elements into a known structure and scaling its cell"}, "values": {"mean_charges_e": {"Ba": 1.19, "Cu": -0.19, "Sn": -0.21}, "mean_basin_volumes_Å3": {"Ba": 26.1, "Cu": 15.0, "Sn": 24.7}}, "ground_state": {"method": "r²SCAN", "program": "our DFT code", "energy_above_hull_meV_per_atom": 72, "magnetic_order": "none"}, "run_times": {"this_property": ["Our DFT code, r²SCAN single point with Bader charges (14 atoms, 7×7×7 k-mesh): 74 s on 4 vCPUs (Intel Xeon)."]}}